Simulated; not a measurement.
{"material": "Cc Ga₂Se₃(010) on R-3m MgAl₂Se₄(0001)", "family": "junctions of semiconductors and insulators", "design": {"substrate": "MgAl2Se4", "film": "Ga2Se3", "fit": 1}, "method": "One abrupt interface between two stoichiometric slabs in vacuum, at 0 K, with the film strained to the substrate. Indices are on the axes of each space group's standard setting. Each crystal was relaxed beforehand in r²SCAN+rVV10 in VASP. The learned potential PET-MAD ranked its faces and endings, and with D3 chose the arrangement, and but for magnetic metals and some other magnets set the film's thinning and inner displacements and each slab's far face, which DFT holds as they are. r²SCAN+rVV10 in our DFT code (PAW, 480 eV, dipole correction) relaxed up to 6 Å on each side of the interface, and the same atoms of each slab alone, for up to three pairs of endings. The values are those of the pair with the highest work of separation less the cost of its two cuts, which is the potential's less what the bare slabs gain in DFT. Band edges are those of the unstrained bulk crystals in HSE06, plus any spin–orbit shift from r²SCAN in VASP, lined up by the atoms' potentials in each slab's middle, and followed to the interface along any field there.", "check_against_measurements": {"summary": "The valence offsets were compared with published measurements on 103 pairs, whatever face was measured, and the conduction offsets on 40, many of them derived from measured gaps. They were 0.91 and 0.93 eV off (root mean square). Half of the valence offsets were within 0.38 eV, but 19 missed by over 1 eV, and the worst by 3.9 eV. Sorted afterwards, those with a face that is said to be made neutral by a partly filled plane, or with a warning of a field, did no better than predicting no change, and those with a gap of over 6 eV were about 1.2 eV off. The work and the dipole are unchecked. About a fifth of the library was added after this comparison: most of its magnets, ordered alloys and semimetals, every crystal of over 24 atoms, and those with Pr, Nd or a noble gas.", "properties": {"valence offset": {"bar": "missed, with a mean error in a change of 0.92 eV, against a bar of 0.35 and 1.76 for predicting no change", "least_change_taken_as_resolved": "0.95 eV"}, "conduction offset": {"bar": "missed, with a mean error in a change of 0.70 eV, against a bar of 0.35 and 1.42 for predicting no change", "least_change_taken_as_resolved": "0.95 eV"}}}, "known_limit": "Our DFT code often warns that a k-mesh, which is shifted off Γ, lacks the crystal's symmetry. For 107 bulk crystals with that warning, the HSE06 gaps were within 0.1 eV of VASP's. Its effect on the slabs is untested.", "warnings": ["Nothing tests how far the two crystals would react in time, or whether this interface could be grown. Other faces, endings or oxygen contents can give very different values."], "substrate": {"formula": "MgAl2Se4", "space_group": "R-3m", "lattice_lengths_A": [3.874, 3.874, 38.571], "face": "(0001)", "cells_in_the_ending": 1, "outer_planes_before_relaxing": "Se, Al at 1.1 Å", "on_the_relaxed_bare_face": "each element's outermost atom lies at a depth of 0.0 Å for Se, 1.1 Å for Al and 4.8 Å for Mg", "hse06_gap_eV": 1.96, "r2scan_rvv10_gap_without_spin_orbit_coupling_eV": 1.75, "spin_orbit_coupling_included": true, "bare_ionisation_energy_eV": 5.38, "bare_electron_affinity_eV": 3.42}, "film": {"formula": "Ga2Se3", "space_group": "Cc", "lattice_lengths_A": [6.68, 11.665, 6.658], "face": "(010)", "cells_in_the_ending": 1, "outer_planes_before_relaxing": "GaSe₂, Ga₂Se₂ at 2.0 Å", "on_the_relaxed_bare_face": "each element's outermost atom lies at a depth of 0.0 Å for Se and 0.6 Å for Ga", "note": "The lattice lengths are the unstrained crystal's, and the bare levels the strained film's.", "hse06_gap_eV": 2.06, "r2scan_rvv10_gap_without_spin_orbit_coupling_eV": 1.6, "spin_orbit_coupling_included": true, "bare_ionisation_energy_eV": 5.82, "bare_electron_affinity_eV": 3.77}, "fit": "3 cells of Ga₂Se₃(010) on 10 of MgAl₂Se₄(0001), with [001] along [10-10], in 130.0 Å² and 260 atoms; the film is strained by +2.3% and +0.5% in the plane and −0.7% along its normal", "values": {"valence_offset_eV": -0.36, "conduction_offset_eV": -0.26, "work_of_separation_J_per_m2": 0.18, "shortest_distance_across_A": 3.54, "interface_dipole_eV": 0.08, "alignment": "staggered (type II), with the lower conduction edge in Ga₂Se₃ and the higher valence edge in MgAl₂Se₄"}, "standard_errors": {}, "definitions": {"valence_offset_eV": "The film's valence edge less the substrate's.", "conduction_offset_eV": "The film's conduction edge less the substrate's.", "work_of_separation_J_per_m2": "The energy to part the interface into two relaxed slabs, with the film still strained.", "shortest_distance_across_A": "The shortest distance between an atom of the substrate and one of the film.", "interface_dipole_eV": "How far joining raises the film's levels against the substrate's, from where a common vacuum level puts them."}, "search": ["the learned potential PET-MAD, with D3's dispersion, relaxed 32 placings, and has a work of separation of 0.18 J/m² for this one", "MgAl₂Se₄ ends, before relaxing and in one cell of its face, in Se, Al at 1.1 Å", "Ga₂Se₃ ends, before relaxing and in one cell of its face, in GaSe₂, Ga₂Se₂ at 2.0 Å"], "other_endings": [], "bonding": "shortest distance across 3.54 Å (Se–Se, the film's atom first); contacts within 1.17 times their covalent radii and 0.7 Å of both atoms' shortest: none", "structure": {"cell_A": [[0.0, 6.71, 0.0], [-19.371, 0.0, 0.0], [0.0, 0.0, 60.48]], "symbols": "Se Al Se Mg Se Al Se Se Al Se Mg Se Al Se Se Al Se Mg Se Al Se Se Al Se Mg Se Al Se Se Al Se Mg Se Al Se Se Al Se Mg Se Al Se Se Al Se Mg Se Al Se Se Al Se Mg Se Al Se Se Al Se Mg Se Al Se Se Al Se Mg Se Al Se Se Al Se Mg Se Al Se Se Al Se Mg Se Al Se Se Al Se Mg Se Al Se Se Al Se Mg Se Al Se Se Al Se Mg Se Al Se Se Al Se Mg Se Al Se Se Al Se Mg Se Al Se Se Al Se Mg Se Al Se Se Al Se Mg Se Al Se Se Al Se Mg Se Al Se Se Se Ga Se Ga Ga Se Ga Se Se Se Se Ga Se Ga Ga Se Ga Se Se Se Se Ga Se Ga Ga Se Ga Se Se Se Se Ga Se Ga Ga Se Ga Se Se Se Se Ga Se Ga Ga Se Ga Se Se Se Se Ga Se Ga Ga Se Ga Se Se Se Se Ga Se Ga Ga Se Ga Se Se Se Se Ga Se Ga Ga Se Ga Se Se Se Se Ga Se Ga Ga Se Ga Se Se Se Se Ga Se Ga Ga Se Ga Se Se Se Se Ga Se Ga Ga Se Ga Se Se Se Se Ga Se Ga Ga Se Ga Se Se", "substrate_atoms": 140, "positions_from_the_learned_potential_A": [[-13.56, 1.1, 6.64], [-15.49, 2.22, 7.7], [-15.5, 2.24, 9.98], [-13.56, 1.12, 11.41], [-13.56, 3.36, 12.85], [-15.5, 0.0, 15.13], [-13.56, 1.12, 16.18], [-13.56, 3.36, 19.5], [-13.56, 1.12, 20.55], [-13.56, 1.12, 22.84], [-15.5, 0.0, 24.27], [-15.5, 2.23, 25.69], [-15.5, 2.23, 27.97], [-15.48, 6.7, 29.01], [-15.49, 4.46, 6.64], [-17.43, 5.58, 7.7], [-17.43, 5.59, 9.98], [-15.5, 4.47, 11.41], [-15.5, 6.71, 12.85], [-17.43, 3.36, 15.13], [-15.5, 4.47, 16.18], [-15.5, 6.71, 19.5], [-15.5, 4.47, 20.55], [-15.5, 4.47, 22.84], [-17.43, 3.36, 24.27], [-17.44, 5.59, 25.7], [-17.42, 5.57, 27.98], [-17.42, 3.34, 29.05], [-9.68, 1.1, 6.64], [-11.62, 2.22, 7.7], [-11.62, 2.24, 9.98], [-9.69, 1.12, 11.41], [-9.69, 3.36, 12.85], [-11.62, 0.0, 15.13], [-9.69, 1.12, 16.18], [-9.69, 3.36, 19.5], [-9.69, 1.12, 20.55], [-9.69, 1.12, 22.84], [-11.62, 0.0, 24.27], [-11.62, 2.23, 25.69], [-11.61, 2.23, 27.97], [-11.62, 0.01, 29.05], [-11.62, 4.46, 6.64], [-13.56, 5.58, 7.7], [-13.56, 5.59, 9.98], [-11.62, 4.47, 11.41], [-11.62, 6.71, 12.85], [-13.56, 3.36, 15.13], [-11.62, 4.47, 16.18], [-11.62, 6.71, 19.5], [-11.62, 4.47, 20.55], [-11.62, 4.47, 22.84], [-13.56, 3.36, 24.27], [-13.55, 5.59, 25.7], [-13.54, 5.59, 27.98], [-13.56, 3.33, 29.02], [-5.81, 1.1, 6.64], [-7.75, 2.22, 7.7], [-7.75, 2.24, 9.98], [-5.81, 1.12, 11.41], [-5.81, 3.36, 12.85], [-7.75, 0.0, 15.13], [-5.81, 1.12, 16.18], [-5.81, 3.36, 19.5], [-5.81, 1.12, 20.55], [-5.81, 1.12, 22.84], [-7.75, 0.0, 24.27], [-7.74, 2.24, 25.7], [-7.76, 2.25, 27.99], [-7.77, 0.01, 29.02], [-7.74, 4.46, 6.64], [-9.68, 5.58, 7.7], [-9.68, 5.59, 9.98], [-7.75, 4.47, 11.41], [-7.75, 6.71, 12.85], [-9.69, 3.36, 15.13], [-7.75, 4.47, 16.18], [-7.75, 6.71, 19.5], [-7.75, 4.47, 20.55], [-7.75, 4.47, 22.84], [-9.69, 3.36, 24.27], [-9.69, 5.59, 25.69], [-9.69, 5.6, 27.97], [-9.7, 3.37, 29.01], [-1.93, 1.1, 6.64], [-3.87, 2.22, 7.7], [-3.87, 2.24, 9.98], [-1.94, 1.12, 11.41], [-1.94, 3.36, 12.85], [-3.87, 0.0, 15.13], [-1.94, 1.12, 16.18], [-1.94, 3.36, 19.5], [-1.94, 1.12, 20.55], [-1.94, 1.12, 22.84], [-3.87, 0.0, 24.27], [-3.88, 2.24, 25.71], [-3.87, 2.23, 28.0], [-3.88, 0.0, 29.06], [-3.87, 4.46, 6.64], [-5.81, 5.58, 7.7], [-5.81, 5.59, 9.98], [-3.87, 4.47, 11.41], [-3.87, 6.71, 12.85], [-5.81, 3.36, 15.13], [-3.87, 4.47, 16.18], [-3.87, 6.71, 19.5], [-3.87, 4.47, 20.55], [-3.87, 4.47, 22.84], [-5.81, 3.36, 24.27], [-5.81, 5.59, 25.71], [-5.81, 5.61, 27.99], [-5.82, 3.37, 29.06], [-17.43, 1.1, 6.64], [-19.37, 2.22, 7.7], [-19.37, 2.24, 9.98], [-17.43, 1.12, 11.41], [-17.43, 3.36, 12.85], [-0.0, 0.0, 15.13], [-17.43, 1.12, 16.18], [-17.43, 3.36, 19.5], [-17.43, 1.12, 20.55], [-17.43, 1.12, 22.84], [0.0, 0.0, 24.27], [-19.37, 2.23, 25.72], [-19.36, 2.23, 28.0], [-19.36, 6.69, 29.06], [-19.37, 4.46, 6.64], [-1.93, 5.58, 7.7], [-1.94, 5.59, 9.98], [0.0, 4.47, 11.41], [-0.0, 6.71, 12.85], [-1.94, 3.36, 15.13], [-19.37, 4.47, 16.18], [-0.0, 6.71, 19.5], [0.0, 4.47, 20.55], [-19.37, 4.47, 22.84], [-1.94, 3.36, 24.27], [-1.94, 5.59, 25.71], [-1.95, 5.59, 28.0], [-1.94, 3.35, 29.05], [-12.98, 1.37, 53.84], [-16.16, 3.41, 53.68], [-18.39, 3.89, 53.23], [-16.19, 0.22, 51.88], [-15.42, 4.62, 51.79], [-12.24, 2.31, 51.78], [-12.97, 4.67, 51.62], [-15.21, 1.27, 49.89], [-12.87, 1.22, 49.79], [-16.27, 3.51, 49.78], [-16.27, 0.16, 47.96], [-12.87, 4.54, 47.94], [-15.21, 4.65, 47.88], [-12.95, 1.34, 46.08], [-12.19, 5.72, 46.02], [-15.42, 1.24, 45.93], [-16.17, 3.58, 45.88], [-18.44, 0.18, 44.07], [-16.1, 0.06, 44.02], [-13.04, 4.63, 43.99], [-13.04, 1.28, 42.17], [-16.1, 3.42, 42.14], [-18.44, 3.53, 42.09], [-16.17, 0.23, 40.29], [-15.42, 4.6, 40.23], [-12.19, 2.36, 40.14], [-12.95, 4.7, 40.08], [-15.21, 1.29, 38.28], [-12.87, 1.18, 38.23], [-16.27, 3.52, 38.2], [-16.28, 0.16, 36.39], [-12.88, 4.58, 36.36], [-15.22, 4.64, 36.28], [-12.99, 1.32, 34.52], [-12.24, 5.68, 34.38], [-15.45, 1.28, 34.38], [-16.2, 3.59, 34.27], [-18.42, 0.52, 32.9], [-16.18, 0.07, 32.49], [-12.96, 4.74, 32.31], [-6.53, 3.61, 53.84], [-9.7, 5.65, 53.68], [-11.93, 6.13, 53.23], [-9.74, 2.46, 51.88], [-8.96, 0.15, 51.79], [-5.78, 4.55, 51.78], [-6.51, 0.2, 51.62], [-8.75, 3.51, 49.89], [-6.41, 3.46, 49.79], [-9.81, 5.74, 49.78], [-9.81, 2.4, 47.96], [-6.41, 0.06, 47.94], [-8.75, 0.17, 47.88], [-6.49, 3.58, 46.08], [-5.74, 1.24, 46.02], [-8.97, 3.48, 45.93], [-9.72, 5.82, 45.88], [-11.98, 2.41, 44.07], [-9.64, 2.3, 44.02], [-6.59, 0.16, 43.99], [-6.59, 3.52, 42.17], [-9.64, 5.65, 42.14], [-11.98, 5.77, 42.09], [-9.72, 2.46, 40.29], [-8.96, 0.12, 40.23], [-5.74, 4.6, 40.14], [-6.49, 0.22, 40.08], [-8.75, 3.53, 38.28], [-6.41, 3.42, 38.23], [-9.81, 5.75, 38.2], [-9.81, 2.39, 36.38], [-6.41, 0.11, 36.38], [-8.75, 0.16, 36.28], [-6.51, 3.55, 34.5], [-5.78, 1.19, 34.39], [-8.97, 3.5, 34.37], [-9.74, 5.81, 34.28], [-11.94, 2.76, 32.92], [-9.71, 2.26, 32.5], [-6.52, 0.26, 32.32], [-0.07, 5.84, 53.84], [-3.25, 1.18, 53.68], [-5.47, 1.65, 53.23], [-3.28, 4.7, 51.88], [-2.51, 2.39, 51.79], [-18.7, 0.07, 51.78], [-0.06, 2.43, 51.62], [-2.29, 5.75, 49.89], [-19.32, 5.69, 49.79], [-3.36, 1.27, 49.78], [-3.36, 4.63, 47.96], [-19.33, 2.3, 47.94], [-2.3, 2.41, 47.88], [-0.03, 5.82, 46.08], [-18.65, 3.48, 46.02], [-2.51, 5.71, 45.93], [-3.26, 1.34, 45.88], [-5.52, 4.65, 44.07], [-3.18, 4.54, 44.02], [-0.13, 2.4, 43.99], [-0.13, 5.75, 42.17], [-3.18, 1.18, 42.14], [-5.53, 1.29, 42.09], [-3.26, 4.7, 40.29], [-2.51, 2.36, 40.23], [-18.65, 0.12, 40.14], [-0.03, 2.46, 40.08], [-2.3, 5.77, 38.28], [-19.32, 5.65, 38.23], [-3.36, 1.28, 38.2], [-3.35, 4.62, 36.37], [-19.33, 2.34, 36.36], [-2.3, 2.39, 36.28], [-0.08, 5.78, 34.52], [-18.71, 3.43, 34.37], [-2.52, 5.74, 34.36], [-3.28, 1.34, 34.27], [-5.48, 4.99, 32.88], [-3.25, 4.55, 32.44], [-0.11, 2.48, 32.32]], "relaxed_positions_A": [[-13.56, 1.1, 6.64], [-15.49, 2.22, 7.7], [-15.5, 2.24, 9.98], [-13.56, 1.12, 11.41], [-13.56, 3.36, 12.85], [-15.5, 0.0, 15.13], [-13.56, 1.12, 16.18], [-13.56, 3.36, 19.5], [-13.56, 1.12, 20.55], [-13.56, 1.12, 22.84], [-15.5, 0.0, 24.27], [-15.5, 2.24, 25.69], [-15.49, 2.23, 27.98], [-15.48, 6.7, 29.01], [-15.49, 4.46, 6.64], [-17.43, 5.58, 7.7], [-17.43, 5.59, 9.98], [-15.5, 4.47, 11.41], [-15.5, 6.71, 12.85], [-17.43, 3.36, 15.13], [-15.5, 4.47, 16.18], [-15.5, 6.71, 19.5], [-15.5, 4.47, 20.55], [-15.5, 4.47, 22.84], [-17.43, 3.36, 24.27], [-17.44, 5.59, 25.7], [-17.42, 5.57, 27.99], [-17.41, 3.35, 29.06], [-9.68, 1.1, 6.64], [-11.62, 2.22, 7.7], [-11.62, 2.24, 9.98], [-9.69, 1.12, 11.41], [-9.69, 3.36, 12.85], [-11.62, 0.0, 15.13], [-9.69, 1.12, 16.18], [-9.69, 3.36, 19.5], [-9.69, 1.12, 20.55], [-9.69, 1.12, 22.84], [-11.62, 0.0, 24.27], [-11.62, 2.23, 25.69], [-11.61, 2.23, 27.97], [-11.62, 0.01, 29.05], [-11.62, 4.46, 6.64], [-13.56, 5.58, 7.7], [-13.56, 5.59, 9.98], [-11.62, 4.47, 11.41], [-11.62, 6.71, 12.85], [-13.56, 3.36, 15.13], [-11.62, 4.47, 16.18], [-11.62, 6.71, 19.5], [-11.62, 4.47, 20.55], [-11.62, 4.47, 22.84], [-13.56, 3.36, 24.27], [-13.55, 5.59, 25.7], [-13.54, 5.59, 27.98], [-13.55, 3.34, 29.02], [-5.81, 1.1, 6.64], [-7.75, 2.22, 7.7], [-7.75, 2.24, 9.98], [-5.81, 1.12, 11.41], [-5.81, 3.36, 12.85], [-7.75, 0.0, 15.13], [-5.81, 1.12, 16.18], [-5.81, 3.36, 19.5], [-5.81, 1.12, 20.55], [-5.81, 1.12, 22.84], [-7.75, 0.0, 24.27], [-7.74, 2.24, 25.71], [-7.75, 2.26, 27.99], [-7.77, 0.01, 29.02], [-7.74, 4.46, 6.64], [-9.68, 5.58, 7.7], [-9.68, 5.59, 9.98], [-7.75, 4.47, 11.41], [-7.75, 6.71, 12.85], [-9.69, 3.36, 15.13], [-7.75, 4.47, 16.18], [-7.75, 6.71, 19.5], [-7.75, 4.47, 20.55], [-7.75, 4.47, 22.84], [-9.69, 3.36, 24.27], [-9.69, 5.6, 25.69], [-9.69, 5.6, 27.97], [-9.69, 3.38, 29.02], [-1.93, 1.1, 6.64], [-3.87, 2.22, 7.7], [-3.87, 2.24, 9.98], [-1.94, 1.12, 11.41], [-1.94, 3.36, 12.85], [-3.87, 0.0, 15.13], [-1.94, 1.12, 16.18], [-1.94, 3.36, 19.5], [-1.94, 1.12, 20.55], [-1.94, 1.12, 22.84], [-3.87, 0.0, 24.27], [-3.88, 2.24, 25.72], [-3.87, 2.24, 28.01], [-3.87, 0.01, 29.07], [-3.87, 4.46, 6.64], [-5.81, 5.58, 7.7], [-5.81, 5.59, 9.98], [-3.87, 4.47, 11.41], [-3.87, 6.71, 12.85], [-5.81, 3.36, 15.13], [-3.87, 4.47, 16.18], [-3.87, 6.71, 19.5], [-3.87, 4.47, 20.55], [-3.87, 4.47, 22.84], [-5.81, 3.36, 24.27], [-5.81, 5.59, 25.71], [-5.81, 5.61, 28.0], [-5.81, 3.37, 29.07], [-17.43, 1.1, 6.64], [-19.37, 2.22, 7.7], [-19.37, 2.24, 9.98], [-17.43, 1.12, 11.41], [-17.43, 3.36, 12.85], [0.0, 0.0, 15.13], [-17.43, 1.12, 16.18], [-17.43, 3.36, 19.5], [-17.43, 1.12, 20.55], [-17.43, 1.12, 22.84], [0.0, 0.0, 24.27], [-19.37, 2.23, 25.72], [-19.36, 2.24, 28.01], [-19.35, 6.7, 29.07], [-19.37, 4.46, 6.64], [-1.93, 5.58, 7.7], [-1.94, 5.59, 9.98], [0.0, 4.47, 11.41], [0.0, 6.71, 12.85], [-1.94, 3.36, 15.13], [-19.37, 4.47, 16.18], [0.0, 6.71, 19.5], [0.0, 4.47, 20.55], [-19.37, 4.47, 22.84], [-1.94, 3.36, 24.27], [-1.93, 5.59, 25.72], [-1.94, 5.59, 28.01], [-1.93, 3.35, 29.06], [-12.98, 1.36, 53.84], [-16.15, 3.41, 53.68], [-18.38, 3.88, 53.23], [-16.19, 0.22, 51.88], [-15.41, 4.62, 51.79], [-12.23, 2.3, 51.78], [-12.96, 4.66, 51.62], [-15.2, 1.27, 49.89], [-12.86, 1.21, 49.79], [-16.26, 3.5, 49.78], [-16.27, 0.15, 47.96], [-12.86, 4.53, 47.94], [-15.2, 4.64, 47.88], [-12.94, 1.34, 46.08], [-12.19, 5.71, 46.02], [-15.42, 1.23, 45.93], [-16.17, 3.57, 45.88], [-18.43, 0.17, 44.07], [-16.09, 0.06, 44.02], [-13.04, 4.63, 43.99], [-13.04, 1.27, 42.17], [-16.09, 3.41, 42.14], [-18.43, 3.52, 42.09], [-16.17, 0.22, 40.29], [-15.42, 4.59, 40.23], [-12.19, 2.35, 40.14], [-12.94, 4.69, 40.08], [-15.2, 1.29, 38.28], [-12.86, 1.17, 38.23], [-16.27, 3.51, 38.2], [-16.28, 0.15, 36.39], [-12.88, 4.57, 36.37], [-15.22, 4.63, 36.28], [-13.01, 1.31, 34.51], [-12.24, 5.67, 34.39], [-15.46, 1.28, 34.38], [-16.21, 3.6, 34.27], [-18.44, 0.53, 32.9], [-16.21, 0.07, 32.49], [-12.97, 4.75, 32.32], [-6.52, 3.6, 53.84], [-9.7, 5.64, 53.68], [-11.92, 6.12, 53.23], [-9.73, 2.45, 51.88], [-8.96, 0.14, 51.79], [-5.78, 4.54, 51.78], [-6.51, 0.19, 51.62], [-8.74, 3.5, 49.89], [-6.4, 3.45, 49.79], [-9.81, 5.74, 49.78], [-9.81, 2.39, 47.96], [-6.41, 0.06, 47.94], [-8.75, 0.17, 47.88], [-6.48, 3.57, 46.08], [-5.73, 1.24, 46.02], [-8.96, 3.47, 45.93], [-9.71, 5.81, 45.88], [-11.97, 2.41, 44.07], [-9.63, 2.29, 44.02], [-6.58, 0.15, 43.99], [-6.58, 3.51, 42.17], [-9.63, 5.65, 42.14], [-11.98, 5.76, 42.09], [-9.71, 2.46, 40.29], [-8.96, 0.12, 40.23], [-5.73, 4.59, 40.14], [-6.48, 0.22, 40.08], [-8.75, 3.52, 38.28], [-6.4, 3.41, 38.23], [-9.81, 5.75, 38.2], [-9.8, 2.38, 36.39], [-6.41, 0.1, 36.38], [-8.75, 0.15, 36.28], [-6.53, 3.54, 34.5], [-5.77, 1.18, 34.39], [-8.98, 3.5, 34.38], [-9.74, 5.82, 34.28], [-11.95, 2.77, 32.93], [-9.73, 2.23, 32.53], [-6.52, 0.27, 32.33], [-0.06, 5.84, 53.84], [-3.24, 1.17, 53.68], [-5.47, 1.65, 53.23], [-3.27, 4.69, 51.88], [-2.5, 2.38, 51.79], [-18.69, 0.07, 51.78], [-0.05, 2.43, 51.62], [-2.29, 5.74, 49.89], [-19.32, 5.69, 49.79], [-3.35, 1.26, 49.78], [-3.35, 4.63, 47.96], [-19.32, 2.29, 47.94], [-2.29, 2.4, 47.88], [-0.03, 5.81, 46.08], [-18.64, 3.47, 46.02], [-2.5, 5.71, 45.93], [-3.25, 1.34, 45.88], [-5.52, 4.64, 44.07], [-3.18, 4.53, 44.02], [-0.12, 2.39, 43.99], [-0.12, 5.75, 42.17], [-3.18, 1.17, 42.14], [-5.52, 1.29, 42.09], [-3.25, 4.69, 40.29], [-2.5, 2.35, 40.23], [-18.64, 0.12, 40.14], [-0.03, 2.45, 40.08], [-2.29, 5.76, 38.28], [-19.32, 5.65, 38.23], [-3.35, 1.27, 38.2], [-3.35, 4.62, 36.38], [-19.32, 2.34, 36.37], [-2.29, 2.38, 36.28], [-0.09, 5.78, 34.5], [-18.71, 3.42, 34.38], [-2.53, 5.74, 34.36], [-3.28, 1.35, 34.27], [-5.49, 4.99, 32.89], [-3.26, 4.52, 32.46], [-0.13, 2.49, 32.33]], "largest_force_eV_per_A": 0.016}, "run_times": ["structure search with the learned potential PET-MAD and D3 (260 atoms): 947 s on 16 vCPUs (AMD EPYC).", "r²SCAN+rVV10 potentials and edges of a bulk crystal in our DFT code, 2 runs (7 to 10 atoms): 10 to 39 s each on 16 vCPUs (AMD EPYC).", "HSE06 band edges of a bulk crystal in our DFT code, 2 runs (7 to 10 atoms): 10 to 19 s each on 16 vCPUs (AMD EPYC).", "r²SCAN+rVV10 relaxation of a slab in our DFT code (260 atoms): 476 s on 60 vCPUs (Intel Xeon).", "r²SCAN+rVV10 single point of a slab in our DFT code (260 atoms): 260 s on 60 vCPUs (AMD EPYC).", "r²SCAN+rVV10 relaxation of a slab in our DFT code, 2 runs (120 to 140 atoms): 216 to 267 s each on 16 vCPUs (AMD EPYC, Intel Xeon).", "r²SCAN+rVV10 single point of a slab in our DFT code, 2 runs (120 to 140 atoms): 105 to 189 s each on 16 vCPUs (AMD EPYC)."]}